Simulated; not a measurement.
{"material": "P4/nmm LiOH(001) on Fd-3m C(100)", "family": "junctions of semiconductors and insulators", "design": {"substrate": "C", "film": "LiOH", "fit": 1}, "method": "One abrupt interface between two stoichiometric slabs in vacuum, at 0 K, with the film strained to the substrate. Indices are on the axes of each space group's standard setting. Each crystal was relaxed beforehand in r²SCAN+rVV10 in VASP. The learned potential PET-MAD ranked its faces and endings, and with D3 chose the arrangement, and but for magnetic metals and some other magnets set the film's thinning and inner displacements and each slab's far face, which DFT holds as they are. r²SCAN+rVV10 in our DFT code (PAW, 480 eV, dipole correction) relaxed up to 6 Å on each side of the interface, and the same atoms of each slab alone, for up to three pairs of endings. The values are those of the pair with the highest work of separation less the cost of its two cuts, which is the potential's less what the bare slabs gain in DFT. Band edges are those of the unstrained bulk crystals in HSE06, plus any spin–orbit shift from r²SCAN in VASP, lined up by the atoms' potentials in each slab's middle, and followed to the interface along any field there.", "check_against_measurements": {"summary": "The valence offsets were compared with published measurements on 103 pairs, whatever face was measured, and the conduction offsets on 40, many of them derived from measured gaps. They were 0.91 and 0.93 eV off (root mean square). Half of the valence offsets were within 0.38 eV, but 19 missed by over 1 eV, and the worst by 3.9 eV. Sorted afterwards, those with a face that is said to be made neutral by a partly filled plane, or with a warning of a field, did no better than predicting no change, and those with a gap of over 6 eV were about 1.2 eV off. The work and the dipole are unchecked. About a fifth of the library was added after this comparison: most of its magnets, ordered alloys and semimetals, every crystal of over 24 atoms, and those with Pr, Nd or a noble gas.", "properties": {"valence offset": {"bar": "missed, with a mean error in a change of 0.92 eV, against a bar of 0.35 and 1.76 for predicting no change", "least_change_taken_as_resolved": "0.95 eV"}, "conduction offset": {"bar": "missed, with a mean error in a change of 0.70 eV, against a bar of 0.35 and 1.42 for predicting no change", "least_change_taken_as_resolved": "0.95 eV"}}}, "known_limit": "Our DFT code often warns that a k-mesh, which is shifted off Γ, lacks the crystal's symmetry. For 107 bulk crystals with that warning, the HSE06 gaps were within 0.1 eV of VASP's. Its effect on the slabs is untested.", "warnings": ["Nothing tests how far the two crystals would react in time, or whether this interface could be grown. Other faces, endings or oxygen contents can give very different values."], "caution": "Some of these results are doubtful; see the notes after them.", "substrate": {"formula": "C", "space_group": "Fd-3m", "lattice_lengths_A": [3.559, 3.559, 3.559], "face": "(100)", "cells_in_the_ending": 1, "outer_planes_before_relaxing": "C, C at 0.9 Å, C at 1.8 Å, C at 2.7 Å", "hse06_gap_eV": 5.3, "r2scan_rvv10_gap_without_spin_orbit_coupling_eV": 4.34, "spin_orbit_coupling_included": false, "bare_ionisation_energy_eV": 6.32, "bare_electron_affinity_eV": 1.01}, "film": {"formula": "LiOH", "space_group": "P4/nmm", "lattice_lengths_A": [3.505, 3.505, 4.086], "face": "(001)", "cells_in_the_ending": 1, "outer_planes_before_relaxing": "H, O at 1.0 Å, Li₂ at 1.8 Å, O at 2.6 Å", "on_the_relaxed_bare_face": "each element's outermost atom lies at a depth of 0.0 Å for H, 1.0 Å for O and 1.8 Å for Li", "note": "The lattice lengths are the unstrained crystal's, and the bare levels the strained film's.", "hse06_gap_eV": 6.19, "r2scan_rvv10_gap_without_spin_orbit_coupling_eV": 4.93, "spin_orbit_coupling_included": false, "bare_ionisation_energy_eV": 6.04, "bare_electron_affinity_eV": -0.15}, "fit": "1 cell of LiOH(001) on 2 of C(100), with [010] along [001], in 12.7 Å² and 66 atoms; the film is strained by +1.6% and +1.6% in the plane and −1.3% along its normal", "values": {"valence_offset_eV": -0.31, "conduction_offset_eV": 0.57, "work_of_separation_J_per_m2": 0.31, "shortest_distance_across_A": 2.51, "interface_dipole_eV": -0.59, "alignment": "straddling (type I), with the lower conduction edge in C and the higher valence edge in C"}, "standard_errors": {}, "definitions": {"valence_offset_eV": "The film's valence edge less the substrate's.", "conduction_offset_eV": "The film's conduction edge less the substrate's.", "work_of_separation_J_per_m2": "The energy to part the interface into two relaxed slabs, with the film still strained.", "shortest_distance_across_A": "The shortest distance between an atom of the substrate and one of the film.", "interface_dipole_eV": "How far joining raises the film's levels against the substrate's, from where a common vacuum level puts them."}, "search": ["the learned potential PET-MAD, with D3's dispersion, relaxed 32 placings, and has a work of separation of 0.31 J/m² for this one", "C ends, before relaxing and in one cell of its face, in C, C at 0.9 Å, C at 1.8 Å, C at 2.7 Å", "LiOH ends, before relaxing and in one cell of its face, in H, O at 1.0 Å, Li₂ at 1.8 Å, O at 2.6 Å", "the far face of C, away from the interface, is capped with hydrogen, which the count of atoms includes"], "other_endings": [], "bonding": "shortest distance across 2.51 Å (H–C, the film's atom first); contacts within 1.17 times their covalent radii and 0.7 Å of both atoms' shortest: none", "structure": {"cell_A": [[2.516, 2.516, 0.0], [-2.516, 2.516, 0.0], [0.0, 0.0, 50.4]], "symbols": "C C C C C C C C C C C C C C C C H H C C C C C C C C C C C C C C C C H H H O Li Li O H H O Li Li O H H O Li Li O H H O Li Li O H H O Li Li O H", "substrate_atoms": 36, "positions_from_the_learned_potential_A": [[0.15, 1.26, 8.44], [2.51, 2.52, 9.28], [-1.26, 2.52, 10.18], [-1.26, 3.77, 11.06], [-0.0, 1.26, 11.95], [0.0, 0.0, 12.83], [-1.26, 2.52, 13.72], [1.26, 1.26, 14.61], [0.0, 1.26, 15.5], [0.0, 0.0, 16.39], [-1.26, 2.52, 17.28], [1.25, 1.26, 18.17], [-0.0, 1.26, 19.08], [-0.0, 4.94, 19.95], [-1.26, 2.52, 20.88], [0.69, 1.26, 21.56], [-0.25, 1.26, 7.42], [1.15, 1.26, 8.19], [0.15, 3.78, 8.44], [-0.01, 2.52, 9.28], [1.26, 2.52, 10.18], [-1.26, 1.26, 11.06], [-0.0, 3.77, 11.95], [0.0, 2.52, 12.83], [1.26, 2.52, 13.72], [-1.26, 1.26, 14.61], [0.0, 3.77, 15.5], [0.0, 2.52, 16.39], [1.26, 2.52, 17.28], [-1.25, 1.26, 18.17], [-0.0, 3.77, 19.03], [-0.0, 2.61, 19.95], [1.26, 2.52, 20.88], [-0.7, 1.26, 21.57], [-0.25, 3.78, 7.42], [1.15, 3.77, 8.19], [0.0, 1.25, 42.98], [0.0, 1.25, 42.02], [1.26, 2.51, 41.2], [-1.26, 2.51, 41.2], [0.01, 3.77, 40.38], [-0.0, 3.77, 39.42], [0.01, 1.28, 38.99], [0.02, 1.28, 38.03], [1.28, 2.53, 37.21], [-1.24, 2.53, 37.21], [0.02, 3.79, 36.39], [0.02, 3.79, 35.42], [0.02, 1.28, 34.96], [0.02, 1.28, 33.99], [1.28, 2.53, 33.17], [-1.24, 2.53, 33.18], [0.02, 3.79, 32.35], [0.02, 3.79, 31.39], [0.02, 1.28, 30.92], [0.02, 1.28, 29.96], [1.28, 2.53, 29.14], [-1.24, 2.53, 29.14], [0.02, 3.79, 28.32], [-0.0, 3.79, 27.36], [0.01, 1.27, 26.94], [0.04, 1.28, 25.99], [1.29, 2.54, 25.15], [-1.23, 2.53, 25.15], [0.03, 3.79, 24.38], [0.05, 3.79, 23.42]], "relaxed_positions_A": [[0.15, 1.26, 8.44], [2.51, 2.52, 9.28], [-1.26, 2.52, 10.18], [-1.26, 3.77, 11.06], [-0.0, 1.26, 11.95], [0.0, 0.0, 12.83], [-1.26, 2.52, 13.72], [1.26, 1.26, 14.61], [0.0, 1.26, 15.5], [0.0, 0.0, 16.39], [-1.26, 2.52, 17.28], [1.25, 1.26, 18.17], [0.0, 1.26, 19.09], [0.0, 4.95, 19.96], [-1.26, 2.52, 20.9], [0.69, 1.26, 21.57], [-0.25, 1.26, 7.42], [1.15, 1.26, 8.19], [0.15, 3.78, 8.44], [-0.01, 2.52, 9.28], [1.26, 2.52, 10.18], [-1.26, 1.26, 11.06], [-0.0, 3.77, 11.95], [0.0, 2.52, 12.83], [1.26, 2.52, 13.72], [-1.26, 1.26, 14.61], [0.0, 3.77, 15.5], [0.0, 2.52, 16.39], [1.26, 2.52, 17.28], [-1.25, 1.26, 18.17], [0.0, 3.77, 19.03], [0.0, 2.6, 19.96], [1.26, 2.52, 20.9], [-0.69, 1.26, 21.58], [-0.25, 3.78, 7.42], [1.15, 3.77, 8.19], [-0.0, 1.25, 43.02], [0.0, 1.25, 42.07], [1.26, 2.51, 41.25], [-1.26, 2.51, 41.25], [0.0, 3.77, 40.43], [-0.01, 3.77, 39.47], [0.01, 1.28, 39.03], [0.01, 1.28, 38.08], [1.27, 2.53, 37.26], [-1.24, 2.53, 37.26], [0.01, 3.79, 36.44], [0.02, 3.79, 35.47], [0.01, 1.28, 35.01], [0.01, 1.28, 34.04], [1.27, 2.53, 33.22], [-1.24, 2.53, 33.22], [0.01, 3.79, 32.4], [0.02, 3.79, 31.44], [0.01, 1.28, 30.97], [0.01, 1.28, 30.01], [1.27, 2.53, 29.19], [-1.24, 2.53, 29.19], [0.01, 3.79, 28.37], [0.01, 3.79, 27.41], [0.02, 1.28, 26.89], [0.02, 1.28, 25.93], [1.28, 2.54, 25.1], [-1.23, 2.54, 25.1], [0.02, 3.79, 24.29], [0.03, 3.79, 23.33]], "largest_force_eV_per_A": 0.014}, "notes_on_the_results": {"warnings": ["Alone, the slab of C has states deep in its gap, as a face that isn't fully reconstructed does. Its bare levels, the dipole and the work may therefore be far from a real surface's, and so may the line-up where the crystals hardly bond."]}, "run_times": ["structure search with the learned potential PET-MAD and D3 (66 atoms): 209 s on 16 vCPUs (AMD EPYC).", "r²SCAN+rVV10 potentials and edges of a bulk crystal in our DFT code, 2 runs (2 to 6 atoms): 3 to 7 s each on 16 vCPUs (AMD EPYC).", "HSE06 band edges of a bulk crystal in our DFT code, 2 runs (2 to 6 atoms): 4 to 5 s each on 16 vCPUs (AMD EPYC).", "r²SCAN+rVV10 relaxation of a slab in our DFT code, 3 runs (30 to 66 atoms): 17 to 100 s each on 16 vCPUs (AMD EPYC).", "r²SCAN+rVV10 single point of a slab in our DFT code, 3 runs (30 to 66 atoms): 7 to 21 s each on 16 vCPUs (AMD EPYC)."]}